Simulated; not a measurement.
{"subject": "Diffusion of Sb in place of Si, with one Si vacancy, along the (131) twin boundary of TiSi2 (C54)", "series": ["Vacancies, alone or with a guest, diffusing along the (131) twin boundary of TiSi2 (C54), in which the moving element changes", "Diffusion of Sb in place of Si, with one Si vacancy, along grain boundaries of TiSi2 (C54), in which the boundary changes"], "method": "Plane-wave PAW r²SCAN, at a cutoff of 360 eV, with no spin–orbit coupling, zero-point energy, tunnelling or entropy. The periodic cell has 144 sites and one defect, 8.3 Å from its images. Its size is fixed, as are the atoms at its second boundary, 13.7 Å away. The perfect crystal's cell has 96 sites, and meshes that are about as dense. A learned potential proposed the defect's forms and the hops between them, some of several atoms at once, within about 4.5 Å of the boundary. An optimiser of ours then relaxed on r²SCAN's forces the forms that might be lowest, and the forms and saddles of the lowest routes, aiming at 0.03 eV/Å, on 5 k-points and with a Gaussian smearing of 0.25 eV. Those runs had no spin. It passed by those of the host's hops that the potential, corrected by the case's DFT results, put about 0.3 eV or more under their route's top. Hops in which atoms pass from site to site in a ring round the cell, or that take an antisite about half its width from the rest of the defect, were left out. Each relaxed hop was traced from end to end, in steps that move no atom by more than about 1 Å, so a short one may have no points but its ends and its top. No frequencies were calculated. Each energy is a single point on 27 k-points, with a search for lower electronic states, extrapolated from a smearing of 0.15 eV. There the program solves a few k-points and interpolates to the rest, and the search's trials take a coarser mesh. The other methods are such single points on r²SCAN's deciding structures, on 27 k-points, scaled to their own volume of TiSi2: PBEsol (330 eV, lengths × 0.996) and RPBE (330 eV, lengths × 1.0114). Lengths, charges and moments are r²SCAN's. A route is a chain of hops that carries Sb on without end, at least partly along the named direction, and its migration barrier is its highest point over that defect's lowest form. A guest and its vacancy or extra atom travel together, within about half the cell's width, so routes on which they part are left out. Of the host's atoms only Si was sent from site to site, so forms and routes with antisites weren't sought, though any that turned up count. They could raise or lower the barrier. Each migration barrier counts from the lowest state in its own cell, so where the boundary binds the mover it can have a higher one than the crystal and still carry more.", "known_errors": "In random cases without a gap, a second search, twice as hard and on another potential, changed the easiest direction's value by 0.03 eV on average (2% of the mean value), and by over 0.1 eV in 4 of 32, and the other direction's by 0.02 eV on average (1% of the mean value), and by over 0.1 eV in 3 of 32. In tests, mostly of metals' grain boundaries, a new search in a cell of about twice the area changed the easiest direction's value by 0.15 eV on average (8% of the mean value), and by over 0.1 eV in 7 of 12, and the other direction's by 0.13 eV on average (6% of the mean value), and by over 0.1 eV in 3 of 11. One ordered boundary or interface at 0 K isn't a real one, which is more disordered and has many routes. ", "lab_check": "Too few measurements could be compared to pass or fail our migration barriers in conducting compounds. The mean error of r²SCAN was 1.56 eV for 3 loosely measured activation energies of guests in films of TiN (205% of their size, with all of ours too high). Such measurements disagree widely, and a film may have open gaps between its grains.", "clean_boundary": {"method": "r²SCAN", "crystal": "C54", "disorientation_deg": 66.71, "energy_J_m2": 0.543, "excess_volume_A": -0.03, "work_of_separation_J_m2": 3.09, "roomiest_hole_radius_A": 1.89, "roomiest_hole_radius_in_the_bulk_A": 1.74, "repeat_in_coincidence_cells": 1, "found_by": "A search of 1,175 trials on interatomic potentials, ranked by the learned PET-MAD, varied the grains' slide, the boundary's number of atoms and its repeat, at the crystal's composition. r²SCAN relaxed the lowest candidates, and this is the lowest of those that ended soundly, or the simplest that ties with it."}, "in_the_perfect_crystal": [{"defect": "Sb in place of Si, with one Si vacancy", "searched": {"PET-MAD": {"starts": 48, "forms": 22, "paths": 80}, "r²SCAN": {"forms": 7, "paths": 5, "further_tops_looked_at": 2}}, "forms": [{"form": "A", "Sb": {"neighbours_A": {"Ti": [2.61, 2.7, 2.7, 2.85, 2.88], "Si": [2.74, 2.77, 2.8, 2.99, 3.08, 3.08, 3.27, 3.38]}, "next_atom_beyond_those_A": 4.06, "Voronoi_volume_A3": 17.2, "from_the_nearest_Si_site_A": 0.21, "Bader_charge_e": -0.59}, "emptiest_Si_site_before_it_was_emptied": {"neighbours_A": {"Si": [2.52, 2.52, 2.67, 2.79, 2.79, 3.19, 3.19, 3.19, 3.19], "Ti": [2.55, 2.55, 2.74, 2.74, 2.78]}, "next_atom_beyond_those_A": 4.18, "Voronoi_volume_A3": 13.9}, "nearest_atom_to_that_site_now_A": 2.31, "Sb_to_that_A": 2.31, "over_the_lowest_form_eV": {"r²SCAN": 0.0}}, {"form": "B", "Sb": {"neighbours_A": {"Ti": [2.6, 2.65, 2.75, 2.77, 2.91], "Si": [2.63, 2.75, 2.87, 2.96, 3.1, 3.23, 3.25, 3.3]}, "next_atom_beyond_those_A": 4.07, "Voronoi_volume_A3": 16.7, "from_the_nearest_Si_site_A": 0.18, "Bader_charge_e": -0.67}, "emptiest_Si_site_before_it_was_emptied": {"neighbours_A": {"Si": [2.52, 2.52, 2.67, 2.79, 2.79, 3.19, 3.19, 3.19, 3.19], "Ti": [2.55, 2.55, 2.74, 2.74, 2.78]}, "next_atom_beyond_those_A": 4.18, "Voronoi_volume_A3": 13.9}, "nearest_atom_to_that_site_now_A": 2.54, "Sb_to_that_A": 2.61, "over_the_lowest_form_eV": {"r²SCAN": 0.13}}, {"form": "C", "Sb": {"neighbours_A": {"Ti": [2.63, 2.63, 2.76, 2.77, 2.84], "Si": [2.68, 2.68, 2.82, 2.9, 2.91, 3.19, 3.21, 3.22, 3.23]}, "next_atom_beyond_those_A": 4.17, "Voronoi_volume_A3": 15.4, "from_the_nearest_Si_site_A": 0.03, "Bader_charge_e": -0.58}, "emptiest_Si_site_before_it_was_emptied": {"neighbours_A": {"Si": [2.52, 2.52, 2.67, 2.79, 2.79, 3.19, 3.19, 3.19, 3.19], "Ti": [2.55, 2.55, 2.74, 2.74, 2.78]}, "next_atom_beyond_those_A": 4.18, "Voronoi_volume_A3": 13.9}, "nearest_atom_to_that_site_now_A": 2.52, "Sb_to_that_A": 4.73, "over_the_lowest_form_eV": {"r²SCAN": 0.44}}, {"form": "D", "Sb": {"neighbours_A": {"Ti": [2.62, 2.62, 2.77, 2.77, 2.82], "Si": [2.69, 2.69, 2.79, 2.89, 2.89, 3.21, 3.21, 3.22, 3.22]}, "next_atom_beyond_those_A": 4.19, "Voronoi_volume_A3": 15.3, "from_the_nearest_Si_site_A": 0.01, "Bader_charge_e": -0.6}, "emptiest_Si_site_before_it_was_emptied": {"neighbours_A": {"Si": [2.52, 2.52, 2.67, 2.79, 2.79, 3.19, 3.19, 3.19, 3.19], "Ti": [2.55, 2.55, 2.74, 2.74, 2.78]}, "next_atom_beyond_those_A": 4.18, "Voronoi_volume_A3": 13.9}, "nearest_atom_to_that_site_now_A": 2.52, "Sb_to_that_A": 5.47, "over_the_lowest_form_eV": {"r²SCAN": 0.49}}], "main_hops": [{"hop": 1, "between_forms": ["B", "B"], "atoms_that_move_A": [["Sb", 2.43]], "Sb_at_the_top": {"neighbours_A": {"Si": [2.53, 2.53], "Ti": [2.61, 2.61, 2.61, 2.97, 2.97]}, "next_atom_beyond_those_A": 3.61, "Voronoi_volume_A3": 18.7, "Bader_charge_e": -0.83}, "top_over_its_two_ends_eV": {"r²SCAN": [0.59, 0.59]}, "top_over_the_lowest_form_eV": {"r²SCAN": 0.73}}, {"hop": 2, "between_forms": ["D", "C"], "atoms_that_move_A": [["Si", 2.65]], "Si_at_the_top": {"neighbours_A": {"Si": [2.31, 2.34], "Ti": [2.49, 2.5, 2.53, 2.82, 2.98]}, "next_atom_beyond_those_A": 3.54, "Voronoi_volume_A3": 16.7, "Bader_charge_e": -0.71}, "top_over_its_two_ends_eV": {"r²SCAN": [0.41, 0.45]}, "top_over_the_lowest_form_eV": {"r²SCAN": 0.89}}], "lowest_route_in_any_direction": {"hops_in_a_repeat": 10, "repeat_A": 4.75, "highest_hop": 2, "migration_barrier_eV": {"r²SCAN": 0.89, "PBEsol": 1.01, "RPBE": 0.9}}}], "at_the_boundary": [{"defect": "Sb in place of Si, with one Si vacancy", "searched": {"PET-MAD": {"starts": 292, "forms": 269, "paths": 631}, "r²SCAN": {"forms": 93, "paths": 54, "further_tops_looked_at": 30}}, "forms": [{"form": "A", "Sb": {"height_A": 1.71, "neighbours_A": {"Ti": [2.57, 2.66, 2.74, 2.84, 2.96, 3.04], "Si": [2.7, 2.78, 2.94, 3.05, 3.07, 3.36, 3.38]}, "next_atom_beyond_those_A": 3.91, "Voronoi_volume_A3": 17.3, "from_the_nearest_Si_site_A": 0.46, "Bader_charge_e": -0.74}, "emptiest_Si_site_before_it_was_emptied": {"height_A": 1.54, "neighbours_A": {"Si": [2.42, 2.61, 2.92, 2.94, 2.96], "Ti": [2.49, 2.51, 2.57, 2.62, 2.69]}, "next_atom_beyond_those_A": 3.13, "Voronoi_volume_A3": 14.0}, "nearest_atom_to_that_site_now_A": 1.97, "Sb_to_that_A": 1.97, "over_the_lowest_form_eV": {"r²SCAN": 0.0}}, {"form": "B", "Sb": {"height_A": 1.2, "neighbours_A": {"Si": [2.62, 2.66, 2.75, 2.88, 2.96, 3.16, 3.26], "Ti": [2.67, 2.73, 2.73, 2.89]}, "next_atom_beyond_those_A": 3.32, "Voronoi_volume_A3": 17.2, "from_the_nearest_Si_site_A": 0.29, "Bader_charge_e": -0.51}, "emptiest_Si_site_before_it_was_emptied": {"height_A": 0.45, "neighbours_A": {"Si": [2.45, 2.54, 2.56, 2.61, 2.94, 2.98], "Ti": [2.57, 2.67, 2.69, 2.73]}, "next_atom_beyond_those_A": 3.15, "Voronoi_volume_A3": 14.1}, "nearest_atom_to_that_site_now_A": 2.23, "Sb_to_that_A": 2.9, "over_the_lowest_form_eV": {"r²SCAN": 0.65}}, {"form": "C", "Sb": {"height_A": 1.08, "neighbours_A": {"Ti": [2.63, 2.66, 2.8, 2.93], "Si": [2.66, 2.69, 2.91, 2.96, 2.98, 3.1, 3.16, 3.25, 3.41]}, "next_atom_beyond_those_A": 3.99, "Voronoi_volume_A3": 17.8, "from_the_nearest_Si_site_A": 0.38, "Bader_charge_e": -0.4}, "emptiest_Si_site_before_it_was_emptied": {"height_A": 0.92, "neighbours_A": {"Si": [2.45, 2.53, 2.54, 2.76, 2.92], "Ti": [2.51, 2.55, 2.65, 2.81]}, "next_atom_beyond_those_A": 3.17, "Voronoi_volume_A3": 14.2}, "nearest_atom_to_that_site_now_A": 2.15, "Sb_to_that_A": 2.15, "over_the_lowest_form_eV": {"r²SCAN": 0.65}}, {"form": "D", "Sb": {"height_A": 1.73, "neighbours_A": {"Ti": [2.62, 2.67, 2.72, 2.82, 2.95], "Si": [2.68, 2.76, 2.76, 3.05, 3.11, 3.14]}, "next_atom_beyond_those_A": 3.45, "Voronoi_volume_A3": 17.4, "from_the_nearest_Si_site_A": 0.26, "Bader_charge_e": -0.55}, "emptiest_Si_site_before_it_was_emptied": {"height_A": 1.42, "neighbours_A": {"Si": [2.44, 2.5, 2.53, 2.58], "Ti": [2.62, 2.63, 2.64, 2.68]}, "next_atom_beyond_those_A": 2.96, "Voronoi_volume_A3": 13.8}, "nearest_atom_to_that_site_now_A": 2.24, "Sb_to_that_A": 2.24, "over_the_lowest_form_eV": {"r²SCAN": 0.84}}, {"form": "E", "Sb": {"height_A": 2.72, "neighbours_A": {"Ti": [2.6, 2.68, 2.73, 2.76, 2.89], "Si": [2.6, 2.75, 2.88, 2.91, 2.97, 3.2, 3.25, 3.28]}, "next_atom_beyond_those_A": 4.04, "Voronoi_volume_A3": 16.4, "from_the_nearest_Si_site_A": 0.19, "Bader_charge_e": -0.63}, "emptiest_Si_site_before_it_was_emptied": {"height_A": 2.67, "neighbours_A": {"Si": [2.46, 2.5, 2.61, 2.78, 2.8], "Ti": [2.54, 2.55, 2.72, 2.74, 2.8]}, "next_atom_beyond_those_A": 3.16, "Voronoi_volume_A3": 13.7}, "nearest_atom_to_that_site_now_A": 2.45, "Sb_to_that_A": 2.61, "over_the_lowest_form_eV": {"r²SCAN": 1.2}}, {"form": "F", "Sb": {"height_A": 1.41, "neighbours_A": {"Si": [2.7, 2.73, 2.73, 2.87, 2.98, 3.12, 3.25, 3.37, 3.38], "Ti": [2.7, 2.71, 2.8, 2.8]}, "next_atom_beyond_those_A": 3.99, "Voronoi_volume_A3": 17.6, "from_the_nearest_Si_site_A": 0.14, "Bader_charge_e": -0.45}, "emptiest_Si_site_before_it_was_emptied": {"height_A": 1.75, "neighbours_A": {"Si": [2.44, 2.5, 2.56, 2.76, 2.84], "Ti": [2.55, 2.57, 2.66, 2.7, 2.9]}, "next_atom_beyond_those_A": 3.24, "Voronoi_volume_A3": 13.8}, "nearest_atom_to_that_site_now_A": 2.24, "Sb_to_that_A": 2.4, "over_the_lowest_form_eV": {"r²SCAN": 1.22}}, {"form": "G", "Sb": {"height_A": 2.69, "neighbours_A": {"Si": [2.57, 2.72, 2.81, 2.94, 3.13, 3.18], "Ti": [2.57, 2.64, 2.76, 2.79, 2.84]}, "next_atom_beyond_those_A": 3.23, "Voronoi_volume_A3": 16.3, "from_the_nearest_Si_site_A": 0.18, "Bader_charge_e": -0.67}, "emptiest_Si_site_before_it_was_emptied": {"height_A": 2.73, "neighbours_A": {"Si": [2.51, 2.52, 2.68, 2.72, 2.8, 3.08, 3.17, 3.17, 3.18], "Ti": [2.54, 2.59, 2.72, 2.75, 2.78]}, "next_atom_beyond_those_A": 4.15, "Voronoi_volume_A3": 13.8}, "nearest_atom_to_that_site_now_A": 2.47, "Sb_to_that_A": 2.62, "over_the_lowest_form_eV": {"r²SCAN": 1.3}}, {"form": "H", "Sb": {"height_A": 2.67, "neighbours_A": {"Si": [2.6, 2.7, 2.76, 2.85, 2.91, 3.2, 3.21, 3.25], "Ti": [2.62, 2.62, 2.76, 2.78, 2.81]}, "next_atom_beyond_those_A": 4.16, "Voronoi_volume_A3": 15.2, "from_the_nearest_Si_site_A": 0.07, "Bader_charge_e": -0.64}, "emptiest_Si_site_before_it_was_emptied": {"height_A": 3.23, "neighbours_A": {"Si": [2.51, 2.52, 2.55, 2.77, 2.81, 3.17, 3.2, 3.21, 3.23], "Ti": [2.54, 2.55, 2.71, 2.74, 2.78]}, "next_atom_beyond_those_A": 4.15, "Voronoi_volume_A3": 13.7}, "nearest_atom_to_that_site_now_A": 2.15, "Sb_to_that_A": 3.14, "over_the_lowest_form_eV": {"r²SCAN": 1.76}}], "main_hops": [{"hop": 1, "between_forms": ["D", "F"], "atoms_that_move_A": [["Sb", 2.14]], "Sb_at_the_top": {"height_A": 1.58, "neighbours_A": {"Ti": [2.56, 2.58, 3.18], "Si": [2.72, 2.74, 2.9, 2.93, 2.97]}, "next_atom_beyond_those_A": 3.37, "Voronoi_volume_A3": 19.1, "Bader_charge_e": -0.35}, "top_over_its_two_ends_eV": {"r²SCAN": [0.81, 0.43]}, "top_over_the_lowest_form_eV": {"r²SCAN": 1.65}}, {"hop": 2, "between_forms": ["one that isn't listed", "one that isn't listed"], "atoms_that_move_A": [["Si", 2.59]], "Si_at_the_top": {"height_A": 2.01, "neighbours_A": {"Si": [2.38, 2.45], "Ti": [2.51, 2.52, 2.82], "Sb": [2.81]}, "next_atom_beyond_those_A": 3.15, "Voronoi_volume_A3": 17.7, "Bader_charge_e": -0.46}, "top_over_the_lowest_form_eV": {"r²SCAN": 1.71}}, {"hop": 3, "between_forms": ["one that isn't listed", "F"], "atoms_that_move_A": [["Si", 2.74]], "Si_at_the_top": {"height_A": 0.51, "neighbours_A": {"Si": [2.37], "Ti": [2.49, 2.53]}, "next_atom_beyond_those_A": 2.8, "Voronoi_volume_A3": 17.4, "Bader_charge_e": -0.37}, "top_over_the_lowest_form_eV": {"r²SCAN": 1.78}}, {"hop": 4, "between_forms": ["B", "C"], "atoms_that_move_A": [["Si", 3.05]], "Si_at_the_top": {"height_A": 0.63, "neighbours_A": {"Si": [2.34], "Ti": [2.36, 2.68, 2.87], "Sb": [2.56]}, "next_atom_beyond_those_A": 2.95, "Voronoi_volume_A3": 18.0, "Bader_charge_e": -0.49}, "top_over_its_two_ends_eV": {"r²SCAN": [1.15, 1.15]}, "top_over_the_lowest_form_eV": {"r²SCAN": 1.8}}, {"hop": 5, "between_forms": ["E", "G"], "atoms_that_move_A": [["Sb", 2.43]], "Sb_at_the_top": {"height_A": 2.68, "neighbours_A": {"Si": [2.46, 2.61], "Ti": [2.57, 2.58, 2.65, 2.79]}, "next_atom_beyond_those_A": 3.31, "Voronoi_volume_A3": 18.1, "Bader_charge_e": -0.69}, "top_over_its_two_ends_eV": {"r²SCAN": [0.84, 0.74]}, "top_over_the_lowest_form_eV": {"r²SCAN": 2.04}}, {"hop": 6, "between_forms": ["one that isn't listed", "one that isn't listed"], "atoms_that_move_A": [["Si", 2.6]], "Si_at_the_top": {"height_A": 2.68, "neighbours_A": {"Si": [2.27, 2.42], "Ti": [2.48, 2.49, 2.6, 2.71]}, "next_atom_beyond_those_A": 3.27, "Voronoi_volume_A3": 16.7, "Bader_charge_e": -0.6}, "top_over_the_lowest_form_eV": {"r²SCAN": 2.05}}, {"hop": 7, "between_forms": ["one that isn't listed", "one that isn't listed"], "atoms_that_move_A": [["Si", 2.77]], "Si_at_the_top": {"height_A": 0.45, "neighbours_A": {"Si": [2.28, 2.34, 2.49], "Ti": [2.52, 2.52, 2.7]}, "next_atom_beyond_those_A": 3.19, "Voronoi_volume_A3": 16.4, "Bader_charge_e": -0.63}, "top_over_the_lowest_form_eV": {"r²SCAN": 2.05}}, {"hop": 8, "between_forms": ["one that isn't listed", "one that isn't listed"], "atoms_that_move_A": [["Si", 2.33]], "Si_at_the_top": {"height_A": 3.21, "neighbours_A": {"Ti": [2.46, 2.47], "Si": [2.48, 2.54, 2.72, 2.73]}, "next_atom_beyond_those_A": 3.09, "Voronoi_volume_A3": 17.2, "Bader_charge_e": -0.45}, "top_over_the_lowest_form_eV": {"r²SCAN": 2.08}}, {"hop": 9, "between_forms": ["G", "H"], "atoms_that_move_A": [["Si", 2.44]], "Si_at_the_top": {"height_A": 3.02, "neighbours_A": {"Si": [2.45, 2.51, 2.75], "Ti": [2.49, 2.55, 2.87], "Sb": [2.91]}, "next_atom_beyond_those_A": 3.25, "Voronoi_volume_A3": 17.2, "Bader_charge_e": -0.49}, "top_over_its_two_ends_eV": {"r²SCAN": [0.81, 0.35]}, "top_over_the_lowest_form_eV": {"r²SCAN": 2.11}}], "lowest_route_along_[10-1]": {"hops_in_a_repeat": 9, "repeat_A": {"[10-1]": 4.88, "normal to [10-1]": 0.0}, "highest_hop": 4, "migration_barrier_eV": {"r²SCAN": 1.8, "PBEsol": 1.76, "RPBE": 1.67}}, "lowest_route_along_the_normal_to_[10-1]": {"hops_in_a_repeat": 44, "repeat_A": {"[10-1]": 8.39, "normal to [10-1]": 7.48}, "highest_hop": 9, "migration_barrier_eV": {"r²SCAN": 2.11, "PBEsol": 2.06, "RPBE": 1.94}}}], "result": {"in the perfect crystal": {"migration_barrier_eV": {"r²SCAN": 0.89, "PBEsol": 1.01, "RPBE": 0.9}}, "along [10-1]": {"migration_barrier_eV": {"r²SCAN": 1.8, "PBEsol": 1.76, "RPBE": 1.67}}, "along the normal to [10-1]": {"migration_barrier_eV": {"r²SCAN": 2.11, "PBEsol": 2.06, "RPBE": 1.94}}, "segregation_energy_eV_negative_if_bound": {"r²SCAN": -1.35, "PBEsol": -1.3, "RPBE": -1.22}, "easiest_top_over_the_lowest_state_in_the_perfect_crystal_eV": {"r²SCAN": 0.44, "PBEsol": 0.46, "RPBE": 0.45}, "easiest_direction_less_the_perfect_crystal_eV": {"r²SCAN": 0.91, "PBEsol": 0.76, "RPBE": 0.76}, "agreement": "The methods agree on the sign. In r²SCAN, PBEsol and RPBE the migration barrier is higher along the boundary. They span 0.15 eV, or 16% of the largest.", "with_the_segregation_energy_counted": {"about": "That difference plus the segregation energy is the change in the activation energy of the flux that this defect carries, while it's dilute and in equilibrium with the perfect crystal. A strongly bound one soon fills its sites, and then gains less. Another defect may carry more.", "easiest_direction_less_the_perfect_crystal_eV": {"r²SCAN": -0.45, "PBEsol": -0.55, "RPBE": -0.45}, "agreement": "The methods agree on the sign. In r²SCAN, PBEsol and RPBE that flux has a lower activation energy along the boundary. They span 0.10 eV, or 18% of the largest."}, "log10_rates": {"about": "The common logarithm of (kT/h) exp(−E/kT), per second, with that migration barrier as E. The prefactor is assumed, and entropies and correlation are left out, so it may be off by a few powers of ten. It's for a defect that is already there.", "at_100_C": {"easiest direction": {"r²SCAN": -11.4, "PBEsol": -10.9, "RPBE": -9.7, "spread": 1.7}, "perfect crystal": {"r²SCAN": 0.9, "PBEsol": -0.8, "RPBE": 0.7, "spread": 1.7}}, "at_400_C": {"easiest direction": {"r²SCAN": -0.3, "PBEsol": -0.0, "RPBE": 0.6, "spread": 0.9}, "perfect crystal": {"r²SCAN": 6.5, "PBEsol": 5.6, "RPBE": 6.4, "spread": 0.9}}}}, "structures": {"of": "Sb in place of Si, with one Si vacancy, at the boundary, relaxed in r²SCAN", "cell_A": [[6.2638, 7.4844, 0.0], [-3.5063, 7.4844, 0.0], [0.0, 0.0, 27.4326]], "boundary_at_z_A": 13.72, "symbols": "Ti Ti Ti Ti Ti Ti Ti Ti Si Si Si Si Si Si Si Si Si Si Si Si Si Si Si Si Ti Ti Ti Ti Ti Ti Ti Ti Ti Ti Ti Ti Ti Ti Ti Ti Ti Ti Ti Ti Ti Ti Ti Ti Ti Ti Ti Ti Ti Ti Ti Ti Ti Ti Ti Ti Ti Ti Ti Ti Si Si Si Si Si Si Si Si Si Si Si Si Si Si Si Si Si Si Si Si Si Si Si Si Si Si Si Si Si Si Si Si Si Si Si Si Si Si Si Si Si Si Si Si Si Si Si Si Si Si Si Si Si Si Si Si Si Si Si Si Si Si Si Si Si Si Si Si Si Si Si Si Si Si Si Si Si Si Sb", "lowest_form_A": [[1.4, 2.96, 0.41], [2.74, 5.87, 0.96], [4.99, 6.91, 25.63], [3.79, 4.06, 26.09], [2.78, 10.45, 0.41], [4.12, 13.36, 0.96], [6.37, 14.4, 25.63], [5.17, 11.55, 26.09], [5.22, 5.35, 0.4], [2.6, 0.58, 0.45], [0.2, 0.77, 0.92], [3.83, 3.39, 1.12], [1.33, 4.38, 25.55], [2.51, 1.89, 25.68], [2.54, 6.44, 25.9], [4.92, 1.69, 26.01], [6.6, 12.84, 0.4], [3.98, 8.06, 0.45], [1.58, 8.26, 0.92], [5.21, 10.88, 1.12], [2.71, 11.86, 25.55], [3.89, 9.37, 25.68], [3.92, 13.92, 25.9], [6.3, 9.17, 26.01], [5.13, 6.97, 2.62], [5.02, 2.37, 3.23], [2.58, 3.51, 4.99], [3.85, 6.37, 5.54], [0.03, 0.01, 7.25], [1.3, 2.88, 7.86], [3.73, 4.0, 9.52], [5.0, 6.86, 10.16], [1.23, 0.55, 11.92], [2.32, 3.51, 12.42], [4.89, 4.54, 14.18], [3.59, 1.68, 14.62], [1.15, 0.54, 16.37], [1.26, 5.15, 16.93], [3.69, 3.98, 18.72], [2.42, 1.12, 19.25], [6.22, 7.47, 20.99], [4.96, 4.6, 21.55], [2.51, 3.46, 23.24], [1.23, 0.6, 23.87], [6.5, 14.45, 2.62], [6.4, 9.85, 3.23], [3.96, 10.99, 4.99], [5.22, 13.86, 5.54], [1.41, 7.49, 7.26], [2.67, 10.37, 7.85], [5.12, 11.51, 9.53], [6.38, 14.35, 10.12], [2.67, 7.98, 11.95], [3.85, 10.92, 12.39], [6.26, 12.0, 14.13], [4.97, 9.12, 14.68], [2.54, 8.0, 16.38], [2.64, 12.61, 16.95], [5.07, 11.47, 18.71], [3.8, 8.6, 19.25], [7.6, 14.95, 20.99], [6.34, 12.09, 21.54], [3.89, 10.95, 23.24], [2.61, 8.09, 23.87], [2.57, 1.94, 2.66], [1.44, 4.5, 2.73], [3.88, 4.82, 3.23], [2.68, 7.36, 3.3], [1.4, 5.98, 4.96], [3.76, 1.03, 5.01], [1.31, 1.36, 5.51], [5.03, 3.89, 5.57], [3.74, 2.48, 7.21], [2.57, 5.02, 7.29], [5.01, 5.37, 7.8], [2.47, 0.41, 7.88], [2.57, 6.48, 9.52], [4.9, 1.47, 9.54], [2.46, 1.85, 10.14], [1.28, 4.41, 10.14], [3.72, 5.61, 12.0], [1.27, 5.86, 12.26], [1.13, 2.08, 14.14], [3.72, 6.92, 14.2], [6.12, 6.74, 14.62], [2.45, 4.13, 14.86], [3.72, 5.55, 16.4], [4.83, 3.0, 16.47], [2.41, 2.67, 16.94], [3.6, 0.16, 16.98], [4.86, 1.51, 18.69], [2.51, 6.46, 18.73], [4.96, 6.13, 19.23], [1.24, 3.6, 19.28], [2.52, 5.0, 20.93], [3.68, 2.46, 21.02], [1.24, 2.11, 21.51], [3.78, 7.08, 21.58], [3.67, 0.98, 23.25], [1.36, 5.95, 23.28], [3.81, 5.59, 23.77], [4.95, 3.08, 23.84], [3.95, 9.43, 2.66], [2.82, 11.98, 2.73], [5.26, 12.31, 3.23], [4.06, 14.84, 3.3], [2.78, 13.46, 4.96], [5.14, 8.51, 5.01], [2.69, 8.84, 5.51], [6.4, 11.37, 5.57], [5.12, 9.97, 7.22], [3.95, 12.51, 7.29], [6.39, 12.85, 7.79], [3.85, 7.88, 7.87], [3.95, 13.98, 9.53], [6.28, 9.0, 9.57], [3.83, 9.35, 10.06], [2.69, 11.93, 10.11], [6.25, 10.57, 11.84], [5.11, 13.13, 11.98], [5.08, 8.48, 12.19], [2.68, 13.26, 12.27], [2.54, 9.59, 14.29], [5.08, 14.47, 14.15], [7.47, 14.29, 14.53], [3.85, 11.62, 14.84], [5.09, 13.07, 16.36], [6.22, 10.5, 16.45], [3.79, 10.15, 16.95], [4.99, 7.62, 17.02], [6.24, 9.0, 18.68], [3.89, 13.95, 18.73], [6.34, 13.62, 19.22], [2.62, 11.08, 19.29], [3.89, 12.48, 20.93], [5.06, 9.94, 21.02], [2.62, 9.6, 21.52], [5.16, 14.56, 21.58], [5.05, 8.47, 23.25], [2.74, 13.44, 23.28], [5.19, 13.08, 23.77], [6.33, 10.56, 23.83], [4.73, 2.73, 12.0]], "top_of_the_easiest_route_A": [[1.4, 2.96, 0.41], [2.74, 5.87, 0.96], [4.99, 6.91, 25.63], [3.79, 4.06, 26.09], [2.78, 10.45, 0.41], [4.12, 13.36, 0.96], [6.37, 14.4, 25.63], [5.17, 11.55, 26.09], [5.22, 5.35, 0.4], [2.6, 0.58, 0.45], [0.2, 0.77, 0.92], [3.83, 3.39, 1.12], [1.33, 4.38, 25.55], [2.51, 1.89, 25.68], [2.54, 6.44, 25.9], [4.92, 1.69, 26.01], [6.6, 12.84, 0.4], [3.98, 8.06, 0.45], [1.58, 8.26, 0.92], [5.21, 10.88, 1.12], [2.71, 11.86, 25.55], [3.89, 9.37, 25.68], [3.92, 13.92, 25.9], [6.3, 9.17, 26.01], [5.14, 6.97, 2.62], [5.05, 2.37, 3.22], [2.63, 3.51, 4.97], [3.89, 6.39, 5.52], [0.1, 0.03, 7.23], [1.37, 2.89, 7.77], [3.83, 4.03, 9.49], [5.1, 6.92, 10.13], [1.36, 0.56, 11.77], [2.53, 3.36, 12.37], [4.84, 4.45, 14.1], [3.44, 1.59, 14.74], [1.07, 0.5, 16.38], [1.2, 5.11, 16.96], [3.62, 3.98, 18.72], [2.36, 1.1, 19.28], [6.19, 7.46, 21.0], [4.92, 4.59, 21.58], [2.49, 3.46, 23.26], [1.21, 0.6, 23.88], [6.52, 14.46, 2.62], [6.42, 9.86, 3.21], [4.0, 11.0, 4.97], [5.27, 13.87, 5.51], [1.48, 7.51, 7.23], [2.75, 10.39, 7.8], [5.2, 11.53, 9.49], [6.45, 14.38, 10.12], [2.76, 8.1, 11.85], [3.9, 10.89, 12.39], [6.14, 11.89, 14.14], [4.74, 9.0, 14.79], [2.45, 8.06, 16.57], [2.57, 12.6, 16.98], [5.02, 11.46, 18.74], [3.74, 8.59, 19.29], [7.56, 14.94, 21.01], [6.3, 12.07, 21.57], [3.87, 10.94, 23.26], [2.59, 8.08, 23.88], [2.59, 1.94, 2.66], [1.46, 4.5, 2.72], [3.9, 4.83, 3.22], [2.7, 7.37, 3.28], [1.45, 5.99, 4.94], [3.8, 1.03, 4.99], [1.36, 1.37, 5.47], [5.07, 3.9, 5.54], [3.82, 2.5, 7.19], [2.64, 5.04, 7.27], [5.08, 5.39, 7.77], [2.54, 0.42, 7.81], [2.66, 6.51, 9.47], [5.0, 1.54, 9.52], [2.55, 1.9, 9.99], [1.38, 4.36, 10.01], [5.01, 3.08, 11.75], [3.93, 5.43, 11.76], [3.78, 1.1, 12.2], [0.91, 1.97, 14.04], [5.95, 6.67, 14.72], [2.37, 4.03, 14.87], [3.63, 5.63, 16.27], [4.76, 3.0, 16.49], [2.33, 2.65, 16.96], [3.53, 0.11, 17.04], [4.79, 1.52, 18.74], [2.47, 6.44, 18.76], [4.91, 6.11, 19.25], [1.19, 3.58, 19.31], [2.48, 4.98, 20.95], [3.64, 2.45, 21.03], [1.2, 2.1, 21.54], [3.75, 7.06, 21.6], [3.65, 0.98, 23.26], [1.34, 5.94, 23.29], [3.79, 5.59, 23.78], [4.93, 3.07, 23.85], [3.97, 9.43, 2.66], [2.84, 11.98, 2.72], [5.28, 12.32, 3.21], [4.08, 14.85, 3.28], [2.83, 13.48, 4.95], [5.18, 8.52, 4.99], [2.74, 8.86, 5.48], [6.45, 11.39, 5.54], [5.19, 9.99, 7.19], [4.02, 12.53, 7.27], [6.46, 12.87, 7.75], [3.92, 7.91, 7.84], [4.02, 14.0, 9.46], [6.37, 9.04, 9.51], [3.94, 9.41, 10.05], [2.77, 11.92, 10.1], [6.35, 10.52, 11.74], [5.04, 13.05, 11.86], [5.22, 8.48, 12.35], [2.73, 13.36, 12.4], [2.35, 9.63, 14.1], [4.92, 14.37, 14.15], [8.42, 14.8, 14.35], [3.75, 11.53, 14.88], [5.05, 13.03, 16.34], [6.13, 10.44, 16.48], [3.71, 10.16, 17.02], [4.9, 7.58, 17.06], [6.18, 8.98, 18.71], [3.84, 13.93, 18.74], [6.29, 13.6, 19.25], [2.56, 11.09, 19.32], [3.85, 12.48, 20.95], [5.02, 9.93, 21.03], [2.58, 9.59, 21.54], [5.12, 14.55, 21.6], [5.03, 8.46, 23.26], [2.72, 13.43, 23.29], [5.17, 13.07, 23.78], [6.31, 10.56, 23.84], [1.39, 5.82, 12.42]]}, "run_times": ["search for forms and paths on the learned potential PET-MAD (143 atoms): 2,365 s on 16 vCPUs (AMD EPYC).", "r²SCAN relaxations of forms, paths and saddles in the DFT code, 32 runs (143 atoms): 10 to 169 s each on one H100.", "force constants on the learned potential PET-MAD, from which DFT's optimiser starts, 27 runs (143 atoms): 35 to 367 s each on 8 vCPUs (AMD EPYC, Intel Xeon).", "search for forms and paths on the learned potential PET-MAD, 23 runs (95 to 143 atoms): 2 to 350 s each on 8 vCPUs (AMD EPYC, Intel Xeon).", "r²SCAN relaxations of forms, paths and saddles in the DFT code, 12 runs (95 to 143 atoms): 129 to 3,933 s each on 8 vCPUs (AMD EPYC 9755).", "r²SCAN single point, with a search for lower electronic states, in the DFT code, 17 runs (143 atoms): 28 to 43 s each on one H100.", "PBEsol stresses of the perfect crystal, for its lattice, in the DFT code (6 atoms): 76 s on 16 vCPUs (AMD EPYC).", "PBEsol single point, with a search for lower electronic states, in the DFT code, 5 runs (143 atoms): 18 to 22 s each on one H100.", "RPBE stresses of the perfect crystal, for its lattice, in the DFT code (6 atoms): 59 s on 16 vCPUs (AMD EPYC).", "RPBE single point, with a search for lower electronic states, in the DFT code, 5 runs (143 atoms): 18 to 32 s each on one H100.", "r²SCAN single point, with a search for lower electronic states, in the DFT code (144 atoms): 28 s on one H200.", "PBEsol single point, with a search for lower electronic states, in the DFT code (144 atoms): 19 s on one H200.", "RPBE single point, with a search for lower electronic states, in the DFT code (144 atoms): 22 s on one H200.", "r²SCAN single point, with a search for lower electronic states, in the DFT code, 7 runs (95 to 96 atoms): 265 to 401 s each on 8 vCPUs (AMD EPYC, AMD EPYC 9755).", "PBEsol single point, with a search for lower electronic states, in the DFT code, 3 runs (95 to 96 atoms): 115 to 184 s each on 8 vCPUs (AMD EPYC, AMD EPYC 9755).", "RPBE single point, with a search for lower electronic states, in the DFT code, 3 runs (95 to 96 atoms): 99 to 198 s each on 8 vCPUs (AMD EPYC, AMD EPYC 9755)."]}